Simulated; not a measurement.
{"series": "Selective deposition: Hf(MeCp)₂Me₂ [dimethylbis(methylcyclopentadienyl)hafnium] on a layer of SiMe₃(NMe₂) [(dimethylamino)trimethylsilane] on each surface", "what_changes": "the surface", "about": "These values are gathered from the members' own records, and the series may have further members that aren't given here. A pair of members is compared in the methods that have both. The methods disagree on it if two put it in opposite orders, each by more than any stated margin, and it's otherwise too close to tell if one is within that margin. Signs are counted likewise. A percentage is null where the mean size is within the margin. Agreement between methods doesn't show that they're right.", "quantities": [{"quantity": "the whole precursor's adsorption energy on the full layer, in eV", "methods_and_checks": ["Plane-wave PAW DFT on slabs in the DFT code. Learned potentials proposed the structures, r²SCAN+rVV10 converged them, and any other method is a single point on those. Energies have no zero-point terms. Each member has the fastest of its searched reactions, by transition-state theory at 250 °C and 10 Pa, so the sort can change along the series. A product can fall back until its by-product leaves, or until a further step uses it up, which is assumed to take a second. An H atom that splits off an arriving molecule on a metal is assumed not to return. The layer is one packing in a small periodic cell, on an ideal slab, and a missing molecule repeats in every cell. A real layer has a range of gaps, and boundaries and dirt, and can spread aside to make room. A co-reactant can also change it, as by hydrolysing a silane's remaining ligands. So these numbers don't say whether a real film grows. No barrier in a layer has been checked against a measurement. Forty cases on layers were searched again, from another seed and with twice the effort. In r²SCAN+rVV10, 76 bound states moved by 0.06 eV on average (5% of the binding), and three were lower by 0.2 to 0.9 eV. 126 reactions' tops moved by 0.15 eV (13% of their mean distance from the gas's level): 12 were lower by 0.2 to 1.3 eV, and 14 higher by 0.2 to 1.0. So the fastest rate at 250 °C moved over a hundredfold on 17 of 75 faces. Both searches share their potentials and their rules for sites, and can miss the same path. These are calculated steps on ideal slabs, and no forecast of whether or where a film grows, even where the methods agree. A rule that we built on such steps called 22 of 50 published cases of selective deposition rightly (44%), where always saying “no selectivity” gets 25."], "members": [{"member": "amorphous HfO₂ with 6.7 OH per nm²", "r²SCAN+rVV10": -0.75, "rev-vdW-DF2": -0.66, "optB88-vdW": -1.02, "HSE06-D3(BJ)": -0.9, "ωB97M-V": -0.89}, {"member": "amorphous SiO₂ with 4.1 OH per nm²", "r²SCAN+rVV10": -0.63, "rev-vdW-DF2": -0.59, "optB88-vdW": -0.88, "HSE06-D3(BJ)": -0.72, "ωB97M-V": -0.74}, {"member": "bare Ru(0001)", "r²SCAN+rVV10": -0.75, "rev-vdW-DF2": -0.66, "optB88-vdW": -0.92}]}, {"quantity": "the energy of the fastest reaction's top on the full layer, from the reactants, in eV", "methods_and_checks": ["Plane-wave PAW DFT on slabs in the DFT code. Learned potentials proposed the structures, r²SCAN+rVV10 converged them, and any other method is a single point on those. Energies have no zero-point terms. Each member has the fastest of its searched reactions, by transition-state theory at 250 °C and 10 Pa, so the sort can change along the series. A product can fall back until its by-product leaves, or until a further step uses it up, which is assumed to take a second. An H atom that splits off an arriving molecule on a metal is assumed not to return. The layer is one packing in a small periodic cell, on an ideal slab, and a missing molecule repeats in every cell. A real layer has a range of gaps, and boundaries and dirt, and can spread aside to make room. A co-reactant can also change it, as by hydrolysing a silane's remaining ligands. So these numbers don't say whether a real film grows. No barrier in a layer has been checked against a measurement. Forty cases on layers were searched again, from another seed and with twice the effort. In r²SCAN+rVV10, 76 bound states moved by 0.06 eV on average (5% of the binding), and three were lower by 0.2 to 0.9 eV. 126 reactions' tops moved by 0.15 eV (13% of their mean distance from the gas's level): 12 were lower by 0.2 to 1.3 eV, and 14 higher by 0.2 to 1.0. So the fastest rate at 250 °C moved over a hundredfold on 17 of 75 faces. Both searches share their potentials and their rules for sites, and can miss the same path. These are calculated steps on ideal slabs, and no forecast of whether or where a film grows, even where the methods agree. A rule that we built on such steps called 22 of 50 published cases of selective deposition rightly (44%), where always saying “no selectivity” gets 25."], "members": [{"member": "amorphous HfO₂ with 6.7 OH per nm²", "note": "O–H* + Hf(MeCp)₂Me₂ → O–Hf(MeCp)₂Me* + CH₄. Somewhere on its path other bonds changed too, or an inhibitor was pushed up.", "optB88-vdW": 1.23, "HSE06-D3(BJ)": 1.59}, {"member": "amorphous SiO₂ with 4.1 OH per nm²", "note": "O–H* + Hf(MeCp)₂Me₂ → O–Hf(MeCp)₂Me* + CH₄. Its top is a constrained structure, and no saddle.", "r²SCAN+rVV10": 1.72, "rev-vdW-DF2": 1.89, "optB88-vdW": 1.49, "HSE06-D3(BJ)": 1.77, "ωB97M-V": 1.54}, {"member": "bare Ru(0001)", "note": "Hf(MeCp)₂Me₂ → C₁₄H₁₉Hf* + H*, by C–H scission. Somewhere on its path inhibitors have moved across the face, with no barrier calculated for that.", "r²SCAN+rVV10": 0.66, "rev-vdW-DF2": 0.98, "optB88-vdW": 0.68}]}, {"quantity": "the whole precursor's adsorption energy on the layer with one molecule missing, in eV", "methods_and_checks": ["Plane-wave PAW DFT on slabs in the DFT code. Learned potentials proposed the structures, r²SCAN+rVV10 converged them, and any other method is a single point on those. Energies have no zero-point terms. Each member has the fastest of its searched reactions, by transition-state theory at 250 °C and 10 Pa, so the sort can change along the series. A product can fall back until its by-product leaves, or until a further step uses it up, which is assumed to take a second. An H atom that splits off an arriving molecule on a metal is assumed not to return. The layer is one packing in a small periodic cell, on an ideal slab, and a missing molecule repeats in every cell. A real layer has a range of gaps, and boundaries and dirt, and can spread aside to make room. A co-reactant can also change it, as by hydrolysing a silane's remaining ligands. So these numbers don't say whether a real film grows. No barrier in a layer has been checked against a measurement. Forty cases on layers were searched again, from another seed and with twice the effort. In r²SCAN+rVV10, 76 bound states moved by 0.06 eV on average (5% of the binding), and three were lower by 0.2 to 0.9 eV. 126 reactions' tops moved by 0.15 eV (13% of their mean distance from the gas's level): 12 were lower by 0.2 to 1.3 eV, and 14 higher by 0.2 to 1.0. So the fastest rate at 250 °C moved over a hundredfold on 17 of 75 faces. Both searches share their potentials and their rules for sites, and can miss the same path. These are calculated steps on ideal slabs, and no forecast of whether or where a film grows, even where the methods agree. A rule that we built on such steps called 22 of 50 published cases of selective deposition rightly (44%), where always saying “no selectivity” gets 25."], "members": [{"member": "amorphous HfO₂ with 6.7 OH per nm²", "r²SCAN+rVV10": -1.06, "rev-vdW-DF2": -0.89, "optB88-vdW": -1.33, "HSE06-D3(BJ)": -1.29, "ωB97M-V": -1.24}, {"member": "amorphous SiO₂ with 4.1 OH per nm²", "r²SCAN+rVV10": -0.83, "rev-vdW-DF2": -0.8, "optB88-vdW": -1.13, "HSE06-D3(BJ)": -0.96, "ωB97M-V": -0.94}]}, {"quantity": "the energy of the fastest reaction's top on the layer with one molecule missing, from the reactants, in eV", "methods_and_checks": ["Plane-wave PAW DFT on slabs in the DFT code. Learned potentials proposed the structures, r²SCAN+rVV10 converged them, and any other method is a single point on those. Energies have no zero-point terms. Each member has the fastest of its searched reactions, by transition-state theory at 250 °C and 10 Pa, so the sort can change along the series. A product can fall back until its by-product leaves, or until a further step uses it up, which is assumed to take a second. An H atom that splits off an arriving molecule on a metal is assumed not to return. The layer is one packing in a small periodic cell, on an ideal slab, and a missing molecule repeats in every cell. A real layer has a range of gaps, and boundaries and dirt, and can spread aside to make room. A co-reactant can also change it, as by hydrolysing a silane's remaining ligands. So these numbers don't say whether a real film grows. No barrier in a layer has been checked against a measurement. Forty cases on layers were searched again, from another seed and with twice the effort. In r²SCAN+rVV10, 76 bound states moved by 0.06 eV on average (5% of the binding), and three were lower by 0.2 to 0.9 eV. 126 reactions' tops moved by 0.15 eV (13% of their mean distance from the gas's level): 12 were lower by 0.2 to 1.3 eV, and 14 higher by 0.2 to 1.0. So the fastest rate at 250 °C moved over a hundredfold on 17 of 75 faces. Both searches share their potentials and their rules for sites, and can miss the same path. These are calculated steps on ideal slabs, and no forecast of whether or where a film grows, even where the methods agree. A rule that we built on such steps called 22 of 50 published cases of selective deposition rightly (44%), where always saying “no selectivity” gets 25."], "members": [{"member": "amorphous HfO₂ with 6.7 OH per nm²", "note": "O–H* + Hf(MeCp)₂Me₂ → O–Hf(MeCp)₂Me* + CH₄. Somewhere on its path other bonds changed too, or an inhibitor was pushed up.", "r²SCAN+rVV10": 0.36, "rev-vdW-DF2": 0.6, "optB88-vdW": 0.13, "HSE06-D3(BJ)": 0.23, "ωB97M-V": 0.23}, {"member": "amorphous SiO₂ with 4.1 OH per nm²", "note": "O–H* + Hf(MeCp)₂Me₂ → O–Hf(MeCp)₂Me* + CH₄.", "r²SCAN+rVV10": 0.32, "rev-vdW-DF2": 0.4, "optB88-vdW": 0.03, "HSE06-D3(BJ)": 0.32, "ωB97M-V": 0.29}, {"member": "bare Ru(0001)", "note": "Hf(MeCp)₂Me₂ → C₁₄H₁₉Hf* + H*, by C–H scission, where the product has changes beyond this equation (1 CH₃ parted from the Hf). Somewhere on its path other bonds changed too, or an inhibitor was pushed up.", "r²SCAN+rVV10": -1.61, "rev-vdW-DF2": -1.09, "optB88-vdW": -0.99}]}]}